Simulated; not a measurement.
{"title": "Diffusion of Ti through θ-TaN, as an interstitial", "series": ["Guests in θ-TaN, between the sites", "Ti in conducting nitrides, between the sites"], "method": "Plane-wave PAW DFT in our DFT code, in a neutral periodic cell of the ideal crystal, of fixed size, at 0 K, with no zero-point energy or spin–orbit coupling. The learned potential PET-OMat-S 1.0 proposed starting structures, and gives none of the values. r²SCAN relaxed them with quicker settings: a 2×2×2 k-mesh, a smearing of 0.2 eV, coarser grids, larger cores for a host's late metals, and plane waves that fade out around 390 eV. r²SCAN's energies are single points at those structures, on a 6×6×6 mesh (interpolated from a coarser one) with that cutoff at 510 eV and a search for lower electronic and magnetic states, and are extrapolated from a smearing of 0.1 eV to none. PBEsol, RPBE and optB86b-vdW gave single points on the coarse mesh, with spin only where r²SCAN has moments and with those structures stretched to each one's own lattice, and take r²SCAN's correction for the mesh. Tantalum has 13 valence electrons. ", "search": "The potential found 14 forms and tried 96 paths between them. r²SCAN then made 21 relaxations, screened the saddles that could matter by single points, and made 15 climbing-image elastic bands, from bent starts. No saddle's vibrations were calculated. The search lets the guest push out a host atom that stays near, but adds no other defect to the ideal crystal. This is diffusion through the perfect lattice, while in a real film grain boundaries are often much faster.", "definitions": "The migration barrier is the highest saddle of the lowest path found on which the guest can travel without end, over the defect's lowest form. The highest saddle over the guest's own element is the solution energy plus the barrier. The guest comes from hexagonal close-packed Ti. A relaxation volume is by how much the defect would swell the crystal at a fixed shape (which the bulk modulus also assumes), and directions are on the conventional cell's three axes.", "known_errors": "Interstitials' barriers in compounds haven't been checked against measurements. In tests, a final mesh 1.6 times as dense moved 9 barriers by 0.01 eV on average (0.4% of their size, and 0.03 eV at most), and 21 vacancies' formation energies by 0.03 eV on average (1.4% of their size, and 0.13 eV at most). Cells of twice the size moved 14 barriers by 0.09 eV on average (3.0% of their size, and 0.39 eV at most), and 12 vacancies' formation energies by 0.07 eV on average (2.3% of their size, and 0.29 eV at most). VASP in our DFT code's place moved 7 barriers by 0.01 eV on average (0.3% of their size, and 0.02 eV at most), and 4 vacancies' formation energies by 0.01 eV on average (0.3% of their size, and 0.02 eV at most). The search can miss a lower path or form. Of 53 routes that a test searched again, twice as hard and with other potentials, 4 ended with a saddle or a resting form over 0.1 eV lower, and 2 with one that much higher, by up to 23% of the barrier. ", "doubts": ["Some of these results are doubtful; see the notes after them."], "host": {"name": "θ-TaN", "structure": "WC type", "space_group": "P-6m2 (187)", "r²SCAN lattice constants, Å": [2.936, 2.936, 2.885], "r²SCAN bulk modulus, GPa": 357, "supercell": "128 sites, at least 11.54 Å from their images", "formation energy, eV per atom": {"r²SCAN": -1.33, "PBEsol": -1.33, "RPBE": -0.94, "optB86b-vdW": -1.33}, "r²SCAN mean Bader charges, e": {"Ta": 1.66, "N": -1.66}, "r²SCAN chemical potentials, in eV from the pure elements'": {"Ta-rich": {"Ta": 0.0, "N": -2.65}, "N-rich": {"Ta": -2.65, "N": 0.0}}}, "values": {"migration barrier, eV": {"r²SCAN": 2.32, "PBEsol": 2.08, "RPBE": 2.47, "optB86b-vdW": 2.09}, "solution energy, eV": {"r²SCAN": 11.06, "PBEsol": 10.81, "RPBE": 10.23, "optB86b-vdW": 10.65}, "highest saddle over the guest's own element, eV": {"r²SCAN": 13.37, "PBEsol": 12.89, "RPBE": 12.7, "optB86b-vdW": 12.73}, "directions": "That barrier is for travel within the (0 0 1) plane or any equivalent.", "migration barrier in all three dimensions (an upper bound), eV": {"r²SCAN": 2.63, "PBEsol": 2.53, "RPBE": 2.84, "optB86b-vdW": 2.51}, "agreement": "r²SCAN, PBEsol, RPBE and optB86b-vdW put the migration barrier from 2.08 to 2.47 eV, a spread of 17% of r²SCAN's value."}, "rates": {"about": "Each is log₁₀ of a rate in s⁻¹, as ν exp(−E/kT) with that functional's energy. ν is 5.1 THz, the frequency in a sine-shaped well of the limiting hop's r²SCAN height, length and mass. That leaves out the entropy and the number of equivalent hops, which can add two or more decades, and an error of 0.1 eV is 0.75 decades at 400 °C.", "one interstitial's passages over the highest saddle": {"100 °C": {"r²SCAN": -18.6, "PBEsol": -15.4, "RPBE": -20.6, "optB86b-vdW": -15.5}, "400 °C": {"r²SCAN": -4.6, "PBEsol": -2.9, "RPBE": -5.8, "optB86b-vdW": -2.9}, "800 °C": {"r²SCAN": 1.8, "PBEsol": 2.9, "RPBE": 1.1, "optB86b-vdW": 2.9}}}, "the lowest form, in r²SCAN": {"form": "The guest lies off the sites, 0.93 Å from the nearest. Empty or shared sites: Ta (0.9 Å from the guest), Ta (3.8 Å from the guest). An atom of Ta (2.3 Å from the guest) lies off the sites, 1.99 Å from an atom of N. An atom of Ta (4.7 Å from the guest) lies off the sites, 1.93 Å from an atom of N.", "guest's nearest atoms' distances, Å": {"N": [1.9, 2.06, 2.06], "Ta": [2.24, 2.32]}, "guest's Bader charge, e": 1.19, "guest's Bader volume, Å³": 8.7, "guest's moment, μB": 0.0, "relaxation volume, Å³": 26.8, "atoms around the guest (x y z from it, Å)": "N -1.59 -0.92 0.47; N 0.28 1.93 0.66; N 1.81 -0.73 0.65; Ta 0.45 0.25 2.18; Ta 0.22 0.13 -2.31; N -1.52 -0.87 -2.35; Ta -1.31 -2.45 -0.92; Ta -2.78 0.10 -0.92; Ta 1.70 -2.40 -0.88; Ta -1.23 2.68 -0.86; N 1.95 -0.86 -2.33; N 0.23 2.15 -2.31; Ta 3.16 0.12 -0.88; Ta 1.68 2.68 -0.85; N -2.71 1.81 0.55; N 0.21 -3.26 0.54; Ta -2.71 0.11 1.96; Ta -1.26 -2.41 1.95"}, "the highest saddle, in r²SCAN": {"on a hop in which": "the guest moves 1.43 Å and an atom of Ta moves 1.34 Å", "guest's nearest atoms' distances, Å": {"N": [1.84, 1.99], "Ta": [2.04, 2.18]}, "guest's Bader charge, e": 0.66, "guest's Bader volume, Å³": 9.0, "guest's moment, μB": 0.12, "relaxation volume, Å³": 20.8, "atoms around the guest (x y z from it, Å)": "N -1.82 -0.27 0.11; N 1.97 -0.03 0.27; Ta 0.20 1.05 -1.74; Ta 0.38 1.00 1.90; N 0.17 -2.40 0.09; N 0.21 2.46 0.09; Ta -1.38 -1.72 -1.41; Ta -1.36 -1.69 1.59; Ta 1.72 -1.65 -1.36; Ta 1.74 -1.67 1.59; N -1.33 0.02 -2.88; Ta -2.76 0.85 -1.35; Ta -2.75 0.85 1.56; N -1.28 0.03 3.05; N 1.72 0.03 -2.86"}, "path": {"about": "Energies here are r²SCAN's with the quicker settings, over form A, which is the lowest with the final ones. These hops can be repeated without end, and each round advances the guest by 2.54 Å along [1 -1 0] on average.", "forms": {"A": {"energy, eV": 0.0, "form": "The guest lies off the sites, 0.93 Å from the nearest. Empty or shared sites: Ta (0.9 Å from the guest), Ta (3.8 Å from the guest). An atom of Ta (2.3 Å from the guest) lies off the sites, 1.99 Å from an atom of N. An atom of Ta (4.7 Å from the guest) lies off the sites, 1.93 Å from an atom of N."}, "B": {"energy, eV": -0.01, "form": "The guest lies off the sites, 0.9 Å from the nearest. Empty or shared sites: Ta (0.9 Å from the guest), Ta (3.8 Å from the guest). An atom of Ta (2.3 Å from the guest) lies off the sites, 1.99 Å from an atom of N. An atom of Ta (4.7 Å from the guest) lies off the sites, 1.93 Å from an atom of N."}, "C": {"energy, eV": 0.38, "form": "The guest lies off the sites, 1.22 Å from the nearest."}, "D": {"energy, eV": 0.43, "form": "The guest lies off the sites, 1.28 Å from the nearest."}}, "hops": [{"from": "B", "to": "C", "in which": "the guest moves 1.43 Å and an atom of Ta moves 1.34 Å", "top, eV": 2.23}, {"from": "C", "to": "D", "in which": "an atom of N moves 0.63 Å", "top, eV": 0.49}, {"from": "D", "to": "C", "in which": "an atom of N moves 0.63 Å", "top, eV": 0.49}, {"from": "C", "to": "B", "in which": "the guest moves 1.43 Å and an atom of Ta moves 1.34 Å", "top, eV": 2.23}, {"from": "B", "to": "B", "in which": "an atom of Ta moves 0.54 Å and an atom of Ta moves 0.51 Å", "top, eV": 0.39}]}, "notes_on_the_results": {"doubts": ["The search stopped with hops still untried that might give a lower path."]}, "run_times": ["r²SCAN relaxation of the perfect supercell, in our DFT code (128 atoms): 56 s on 16 vCPUs (AMD EPYC).", "r²SCAN single points at the full cutoff, on the fine mesh with a search for lower electronic states, and on the coarse mesh, in our DFT code, 2 runs (128 to 129 atoms): 532 to 1,289 s each on 16 vCPUs (AMD EPYC).", "single points in PBEsol, RPBE, optB86b-vdW, in our DFT code, 2 runs (128 to 129 atoms): 117 to 2,210 s each on 8 vCPUs (AMD EPYC).", "relaxations of a reference crystal or molecule in each functional, in our DFT code, 8 runs (1 to 2 atoms): 5 to 23 s each on 8 vCPUs (AMD EPYC).", "a search for forms and paths with the learned potential PET-OMat-S 1.0, which only proposes structures (129 atoms): 2,651 s on 8 vCPUs (AMD EPYC).", "a stretch of the search for the lowest path, which is many r²SCAN relaxations and elastic bands, in our DFT code, 10 runs (129 atoms): 4 to 11,945 s each on 16 vCPUs (AMD EPYC, Intel Xeon).", "r²SCAN single points at the full cutoff, on the fine mesh with a search for lower electronic states, and on the coarse mesh, in our DFT code, 3 runs (129 atoms): 356 to 896 s each on 32 vCPUs (AMD EPYC, Intel Xeon).", "single points in HSE06, in our DFT code (129 atoms): 160 s on one H100."]}